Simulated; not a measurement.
{"formula": "Sr3NAt3", "space_group": "C2/m", "property": "Bader charges", "method": {"name": "r²SCAN+rVV10, with Bader's analysis of the density", "program": "our DFT code", "known_error": "In our tests on over 100 crystals, our DFT code's and VASP's mean charges of an element differed by 0.01 e in the median, and by about 0.3 e at most, in perchlorates, where our DFT code's match a calculation with all the electrons."}, "notes": ["A Bader charge is not an oxidation state: in a salt it's usually smaller, and in an alloy it also counts how the atoms share the space.", "Our own script averages the atoms' charges, and gives any maximum of the density on a bond between two like atoms of a non-metal or metalloid to those atoms.", "The values leave out spin–orbit coupling.", "The remaining notes are on the crystal's structure and ground state.", "Nearly all the compounds of At from which the hull is built are copies of like elements' compounds, so a missing competing phase is likelier than usual.", "Spin–orbit coupling, left out unless a result names it, is strong in At. In our r²SCAN tests it raised four astatides' formation energies by 0.2 eV per At atom, lowered KAtF₄'s by as much, and narrowed the astatides' gaps by up to 0.9 eV.", "The gap in r²SCAN+rVV10 is typically 20 to 30% too narrow, by our tests."], "structure": {"cell": {"a": 9.292, "b": 13.994, "c": 8.336, "beta": 104.08}, "sites": [["Sr", "4i", 0.0928, 0, 0.3491], ["Sr", "8j", 0.213, 0.3663, 0.2305], ["N", "4i", 0.1663, 0, 0.647], ["At", "4g", 0, 0.1755, 0], ["At", "4h", 0, 0.2667, 0.5], ["At", "4i", 0.3798, 0, 0.1573]], "relaxed_in": "r²SCAN+rVV10", "starting_structure": "a guess, made by putting other elements into another crystal's structure, with its cell estimated from like compounds, by learned potentials and a fit to DFT's volumes"}, "values": {"mean_charges_e": {"Sr": 1.46, "N": -1.94, "At": -0.81}, "mean_basin_volumes_Å3": {"Sr": 21.9, "N": 24.4, "At": 57.6}}, "ground_state": {"method": "r²SCAN+rVV10", "program": "our DFT code", "energy_above_hull_meV_per_atom": 0, "magnetic_order": "none"}, "run_times": {"this_property": ["Our DFT code, r²SCAN+rVV10 single point with Bader charges (14 atoms, 80 k-points): 20 s on 16 vCPUs (Intel Xeon)."]}}